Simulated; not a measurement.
{"material": "I4₁md NbAs(001) on F-43m BN(110)", "family": "metals on semiconductors and insulators", "design": {"substrate": "BN F-43m", "film": "NbAs", "fit": 1}, "method": "One abrupt interface between two stoichiometric slabs in vacuum, at 0 K, with the film strained to the substrate. The bulk runs that line the slabs up are on that build too, but HSE06's edges are from an earlier one, and keep the places that they have there against the middle of r²SCAN+rVV10's gap. Indices are on the axes of each space group's standard setting. Each crystal was relaxed beforehand in r²SCAN+rVV10 in VASP. The learned potential PET-MAD ranked its faces and endings, and with D3 chose the arrangement, and but for magnetic metals and some other magnets set the film's thinning and inner displacements and each slab's far face, which DFT holds as they are. On earlier builds of our DFT code (PAW, 480 eV, dipole correction), r²SCAN+rVV10 first relaxed up to 6 Å on each side of the interface, and the same atoms of each slab alone, for up to three pairs of endings. The reported pair is the one that then had the highest work of separation less the cost of its two cuts, which is the potential's less what the bare slabs gain in DFT. The (001) of NbAs is cut with its metal outermost. Wherever its bare slab's outer plane isn't yet wholly of As, the method starts that slab again with its outer bilayer slid and turned over, so that each Nb lies over an atom of As in the next bilayer, and each As over one of Nb. The film is then joined to the substrate again. PET-MAD, with D3, tries 48 placings of the two relaxed slabs as rigid bodies, and r²SCAN+rVV10 relaxes the best. That cell ends 0.59 J/m² above the first, so the first is reported. In the reported joined cell, NbAs's outer plane is still wholly of Nb. The other bare slab is the search's own, and may not be its lowest. Band edges are those of the unstrained bulk crystals in HSE06, plus any spin–orbit shift, lined up by the atoms' potentials in each slab's middle, and followed to the interface along any field there.", "check_against_measurements": {"summary": "The barriers were compared with published measurements on 249 pairs, whatever face was measured and with a pair's two barriers related by its measured gap, and were 0.45 eV off for electrons and 0.53 for holes (root mean square), with the largest misses on wide gaps. Their differences between two substrates under one metal beat predicting none, though for electrons only narrowly without the gaps of over 5 eV, but those between two metals on one substrate didn't: they were 0.44 eV off against 0.38, though 70% of those measured at 0.2 eV or more had the right sign. The works were compared with those of 62 pairs, mostly from liquid drops on ceramics or glass and then raised by 28% (the median by which the solid metals' calculated surface energies exceed their liquids' measured surface tensions), and were 0.76 J/m² too high on average, most of all on nitrides, SiC and diamond, and their differences were worse than predicting none (1.04 against 0.54 J/m²). The dipole is unchecked. Where two metals' barriers were calculated to differ by 0.65 eV or more, the measured difference was typically a third of that, so a ranking of metals is the calculation's, and may not hold in real contacts. The 25 electron barriers that were calculated at 0.6 eV or less, with 1.5 eV or more for holes, were 0.5 eV too low on average. About a fifth of the library was added after this comparison: most of its magnets, ordered alloys and semimetals, every crystal of over 24 atoms, and those with Pr, Nd or a noble gas. Eleven electron barriers with those metals, seven of them Cr's, were then 0.77 eV off, or 0.43 without Cr on BN, which was 2.2 eV too low. Three more were stopped unfinished.", "properties": {"electron barrier": {"bar": "missed, with an error in a change of substrate of 0.63 eV, against a bar of 0.40 and 1.31 for predicting no change", "least_change_taken_as_resolved": "0.65 eV"}, "hole barrier": {"bar": "missed, with an error in a change of substrate of 0.80 eV, against a bar of 0.40 and 1.71 for predicting no change", "least_change_taken_as_resolved": "0.8 eV"}}, "failed": {"a barrier's change between two metals on one substrate": "an error of 0.44 eV, against a bar of 0.40 and 0.38 for predicting no change", "work of separation": "an error in a change of 1.04 J/m², against a bar of 0.45 and 0.54 for predicting no change"}}, "known_limit": "Against measurements of liquid metals on crystals with a gap, this method's works of separation did worse than predicting no change. They are those of ideal, clean faces, and can be many times the measured ones, above all on diamond, SiC and nitrides. Our DFT code often warns that a k-mesh, which is shifted off Γ, lacks the crystal's symmetry. For 107 bulk crystals with that warning, the HSE06 gaps were within 0.1 eV of VASP's. Its effect on the slabs is untested.", "warnings": ["Nothing tests how far the two crystals would react in time, or whether this interface could be grown. Other faces, endings or oxygen contents can give very different values."], "caution": "Some of these results are doubtful; see the notes after them.", "substrate": {"formula": "BN", "space_group": "F-43m", "lattice_lengths_A": [3.611, 3.611, 3.611], "face": "(110)", "cells_in_the_ending": 1, "outer_planes_before_relaxing": "BN, BN at 1.3 Å, BN at 2.6 Å", "on_the_relaxed_bare_face": "each element's outermost atom lies at a depth of 0.0 Å for N and 0.2 Å for B", "hse06_gap_eV": 5.79, "r2scan_rvv10_gap_without_spin_orbit_coupling_eV": 4.95, "spin_orbit_coupling_included": false, "bare_ionisation_energy_eV": 7.96, "bare_electron_affinity_eV": 2.16}, "film": {"formula": "NbAs", "space_group": "I4_1md", "lattice_lengths_A": [3.454, 3.454, 11.718], "face": "(001)", "cells_in_the_ending": 1, "outer_planes_before_relaxing": "Nb, As at 1.0 Å, Nb at 2.9 Å", "on_the_relaxed_bare_face": "each element's outermost atom lies at a depth of 0.0 Å for As and 1.0 Å for Nb", "note": "The lattice lengths are the unstrained crystal's, and the bare levels the strained film's.", "bare_work_function_eV": 4.52}, "fit": "3 cells of NbAs(001) on 4 of BN(110), with [1-10] along [1-10], in 36.9 Å² and 112 atoms; the film is strained by +4.5% and −1.4% in the plane and −1.2% along its normal", "values": {"electron_barrier_eV": 3.5, "hole_barrier_eV": 2.3, "work_of_separation_J_per_m2": 0.99, "shortest_distance_across_A": 2.12, "interface_dipole_eV": -1.14}, "standard_errors": {}, "definitions": {"electron_barrier_eV": "The substrate's conduction edge less the Fermi level.", "hole_barrier_eV": "The Fermi level less the substrate's valence edge.", "work_of_separation_J_per_m2": "The energy to part the interface into two relaxed slabs, with the film still strained.", "shortest_distance_across_A": "The shortest distance between an atom of the substrate and one of the film.", "interface_dipole_eV": "How far joining raises the film's levels against the substrate's, from where a common vacuum level puts them."}, "search": ["the learned potential PET-MAD, with D3's dispersion, relaxed 32 placings, and has a work of separation of 2.68 J/m² for this one, against its own bare slabs", "BN ends, before relaxing and in one cell of its face, in BN, BN at 1.3 Å, BN at 2.6 Å", "NbAs ends, before relaxing and in one cell of its face, in Nb, As at 1.0 Å, Nb at 2.9 Å"], "other_endings": [], "bonding": "shortest distance across 2.12 Å (Nb–N, the film's atom first); contacts within 1.17 times their covalent radii and 0.7 Å of both atoms' shortest: Nb–N 10.8 per nm² at 2.12–2.66 Å, Nb–B 13.6 per nm² at 2.42–2.85 Å", "structure": {"cell_A": [[-5.106, 0.0, 0.0], [-2.553, -7.221, 0.0], [0.0, 0.0, 38.4]], "symbols": "B N B N B N B N B N B N B N B N B N B N B N B N B N B N B N B N B N B N B N B N B N B N B N B N B N B N B N B N B N B N B N B N B N B N B N B N B N B N B N B N B N B N B N B N As Nb As Nb As Nb As Nb As Nb As Nb As Nb As Nb As Nb As Nb As Nb As Nb", "substrate_atoms": 88, "positions_from_the_learned_potential_A": [[-5.11, -0.19, 7.3], [-3.83, -0.85, 7.08], [-3.83, -1.81, 8.3], [-5.11, -2.69, 8.32], [-5.11, -3.61, 9.64], [-3.83, -0.9, 9.63], [-3.83, -1.81, 10.9], [-5.11, -2.71, 10.9], [-5.11, -0.0, 12.17], [-3.83, -0.9, 12.17], [-3.83, -1.81, 13.45], [-5.11, -2.71, 13.45], [-5.11, -3.61, 14.73], [-3.83, -0.9, 14.73], [-3.83, -1.81, 16.0], [-5.11, -2.71, 16.0], [-5.11, -3.62, 17.25], [-3.83, -0.9, 17.27], [-3.83, -1.81, 18.53], [-5.12, -2.68, 18.52], [-5.11, -3.68, 19.67], [-3.82, -0.98, 19.8], [-2.55, -0.19, 7.3], [-1.28, -0.85, 7.08], [-1.28, -1.81, 8.3], [-2.55, -2.69, 8.32], [-2.55, -3.61, 9.64], [-1.28, -0.9, 9.63], [-1.28, -1.81, 10.9], [-2.55, -2.71, 10.9], [-2.55, -0.0, 12.17], [-1.28, -0.9, 12.17], [-1.28, -1.81, 13.45], [-2.55, -2.71, 13.45], [-2.55, -3.61, 14.73], [-1.28, -0.9, 14.73], [-1.28, -1.81, 16.0], [-2.55, -2.71, 16.0], [-2.55, -3.62, 17.25], [-1.28, -0.89, 17.27], [-1.28, -1.81, 18.54], [-2.54, -2.69, 18.52], [-2.57, -3.68, 19.68], [-1.27, -0.89, 19.78], [-5.11, -3.8, 7.3], [-3.83, -4.46, 7.08], [-3.83, -5.42, 8.3], [-5.11, -6.3, 8.32], [-2.55, -0.0, 9.64], [-3.83, -4.51, 9.63], [-3.83, -5.42, 10.9], [-5.11, -6.32, 10.9], [-5.11, -3.61, 12.17], [-3.83, -4.51, 12.17], [-3.83, -5.42, 13.45], [-5.11, -6.32, 13.45], [-2.55, 0.0, 14.73], [-3.83, -4.51, 14.73], [-3.83, -5.42, 16.0], [-5.11, -6.32, 16.0], [-5.11, -7.22, 17.27], [-3.83, -4.52, 17.28], [-3.83, -5.43, 18.59], [-5.11, -6.31, 18.59], [-2.57, -0.09, 19.81], [-3.84, -4.4, 19.77], [-2.55, -3.8, 7.3], [-6.38, -4.46, 7.08], [-6.38, -5.42, 8.3], [-2.55, -6.3, 8.32], [-5.11, -0.0, 9.64], [-6.38, -4.51, 9.63], [-6.38, -5.42, 10.9], [-2.55, -6.32, 10.9], [-2.55, -3.61, 12.17], [-6.38, -4.51, 12.17], [-6.38, -5.42, 13.45], [-2.55, -6.32, 13.45], [-5.11, 0.0, 14.73], [-6.38, -4.51, 14.73], [-6.38, -5.42, 16.0], [-2.55, -6.32, 16.0], [-2.55, -7.22, 17.27], [-6.38, -4.52, 17.27], [-6.38, -5.43, 18.56], [-2.54, -6.31, 18.59], [-5.08, -0.14, 19.77], [-6.39, -4.47, 19.8], [-2.46, -6.55, 31.32], [-5.01, -6.55, 30.4], [-6.29, -5.35, 28.41], [-3.73, -0.53, 27.45], [-5.01, -6.54, 25.51], [-2.46, -6.54, 24.61], [-3.6, -5.26, 22.65], [-1.29, -0.46, 21.86], [-2.46, -1.74, 31.32], [-5.01, -1.74, 30.4], [-1.18, -0.53, 28.41], [-1.18, -2.94, 27.45], [-5.01, -1.75, 25.52], [-2.45, -1.74, 24.57], [-3.82, -0.58, 22.73], [-3.79, -2.86, 21.6], [-5.01, -4.14, 31.32], [-2.45, -4.14, 30.4], [-3.73, -2.94, 28.41], [-3.73, -5.35, 27.45], [-2.46, -4.13, 25.52], [-5.02, -4.14, 24.53], [-1.21, -2.96, 22.54], [-6.12, -5.48, 21.74]], "relaxed_positions_A": [[-5.11, -0.19, 7.3], [-3.83, -0.85, 7.08], [-3.83, -1.81, 8.3], [-5.11, -2.69, 8.32], [-5.11, -3.61, 9.64], [-3.83, -0.9, 9.63], [-3.83, -1.81, 10.9], [-5.11, -2.71, 10.9], [-5.11, 0.0, 12.17], [-3.83, -0.9, 12.17], [-3.83, -1.81, 13.45], [-5.11, -2.71, 13.45], [-5.11, -3.61, 14.73], [-3.83, -0.9, 14.73], [-3.83, -1.81, 16.0], [-5.11, -2.71, 16.0], [-5.11, -3.62, 17.26], [-3.82, -0.9, 17.27], [-3.83, -1.82, 18.55], [-5.12, -2.7, 18.53], [-5.11, -3.7, 19.66], [-3.83, -0.99, 19.81], [-2.55, -0.19, 7.3], [-1.28, -0.85, 7.08], [-1.28, -1.81, 8.3], [-2.55, -2.69, 8.32], [-2.55, -3.61, 9.64], [-1.28, -0.9, 9.63], [-1.28, -1.81, 10.9], [-2.55, -2.71, 10.9], [-2.55, 0.0, 12.17], [-1.28, -0.9, 12.17], [-1.28, -1.81, 13.45], [-2.55, -2.71, 13.45], [-2.55, -3.61, 14.73], [-1.28, -0.9, 14.73], [-1.28, -1.81, 16.0], [-2.55, -2.71, 16.0], [-2.55, -3.62, 17.26], [-1.27, -0.9, 17.29], [-1.28, -1.81, 18.57], [-2.54, -2.7, 18.53], [-2.55, -3.7, 19.67], [-1.27, -0.87, 19.81], [-5.11, -3.8, 7.3], [-3.83, -4.46, 7.08], [-3.83, -5.42, 8.3], [-5.11, -6.3, 8.32], [-2.55, -0.0, 9.64], [-3.83, -4.51, 9.63], [-3.83, -5.42, 10.9], [-5.11, -6.32, 10.9], [-5.11, -3.61, 12.17], [-3.83, -4.51, 12.17], [-3.83, -5.42, 13.45], [-5.11, -6.32, 13.45], [-2.55, 0.0, 14.73], [-3.83, -4.51, 14.73], [-3.83, -5.42, 16.0], [-5.11, -6.32, 16.0], [-5.1, -7.22, 17.28], [-3.83, -4.53, 17.29], [-3.83, -5.44, 18.6], [-5.11, -6.32, 18.59], [-2.59, -0.08, 19.82], [-3.83, -4.38, 19.81], [-2.55, -3.8, 7.3], [-6.38, -4.46, 7.08], [-6.38, -5.42, 8.3], [-2.55, -6.3, 8.32], [-5.11, -0.0, 9.64], [-6.38, -4.51, 9.63], [-6.38, -5.42, 10.9], [-2.55, -6.32, 10.9], [-2.55, -3.61, 12.17], [-6.38, -4.51, 12.17], [-6.38, -5.42, 13.45], [-2.55, -6.32, 13.45], [-5.11, 0.0, 14.73], [-6.38, -4.51, 14.73], [-6.38, -5.42, 16.0], [-2.55, -6.32, 16.0], [-2.55, -7.23, 17.28], [-6.39, -4.53, 17.27], [-6.38, -5.44, 18.56], [-2.54, -6.32, 18.59], [-5.07, -0.14, 19.76], [-6.38, -4.48, 19.8], [-2.49, -6.55, 31.39], [-5.04, -6.55, 30.46], [-6.32, -5.34, 28.48], [-3.77, -0.53, 27.52], [-5.04, -6.54, 25.57], [-2.49, -6.54, 24.66], [-3.64, -5.27, 22.69], [-1.38, -0.45, 21.89], [-2.49, -1.73, 31.39], [-5.04, -1.73, 30.46], [-1.21, -0.53, 28.48], [-1.22, -2.93, 27.52], [-5.05, -1.74, 25.58], [-2.47, -1.75, 24.61], [-3.89, -0.57, 22.74], [-3.79, -2.89, 21.66], [-5.04, -4.14, 31.39], [-2.49, -4.14, 30.46], [-3.77, -2.94, 28.48], [-3.77, -5.34, 27.52], [-2.49, -4.13, 25.58], [-5.06, -4.13, 24.58], [-1.24, -2.94, 22.54], [-6.14, -5.46, 21.76]], "largest_force_eV_per_A": 0.232}, "notes_on_the_results": {"warnings": ["Alone, the slab of NbAs has rearranged, moving an atom of Nb by 2.1 Å. Its bare levels are that slab's, and the work is measured against it.", "The new slab is one more start, and not a search of the face's reconstructions, and the second joined cell is one more placing. A lower joined cell would have a higher work, and could have another line-up and dipole. The comparison with measurements had each search's own bare slabs and joined cell, so it doesn't test a work that is found this way."]}, "run_times": ["structure search with the learned potential PET-MAD and D3 (112 atoms): 445 s on 16 vCPUs (AMD EPYC).", "r²SCAN+rVV10 potentials and edges of a bulk crystal in our DFT code (2 atoms): 5 s on 16 vCPUs (AMD EPYC).", "HSE06 band edges of a bulk crystal in our DFT code (2 atoms): 6 s on 16 vCPUs (AMD EPYC).", "r²SCAN+rVV10 relaxation of a slab in our DFT code, 3 runs (24 to 112 atoms): 32 to 183 s each on 16 vCPUs (AMD EPYC, Intel Xeon).", "r²SCAN+rVV10 single point of a slab in our DFT code, 3 runs (24 to 112 atoms): 27 to 149 s each on 16 vCPUs (AMD EPYC, Intel Xeon).", "r²SCAN+rVV10 single point of a slab in our DFT code, 2 runs (112 atoms): 162 to 164 s each on 16 vCPUs (AMD EPYC, Intel Xeon).", "r²SCAN+rVV10 single point of a slab in our DFT code, 3 runs (24 to 88 atoms): 38 to 66 s each on 8 vCPUs (AMD EPYC).", "potentials and band edges of a bulk crystal in our DFT code, in r²SCAN+rVV10 (2 atoms): 10 s on 16 vCPUs (Intel Xeon).", "r²SCAN+rVV10 relaxation of a slab in our DFT code, 2 runs (24 to 112 atoms): 101 to 277 s each on 8 vCPUs (AMD EPYC, Intel Xeon).", "search of a film's placings with the learned potential PET-MAD and D3 (112 atoms): 65 s on 16 vCPUs (Intel Xeon).", "HSE06 band edges of BN, at listed points and over the zone, in our DFT code (2 atoms): 7 s on 16 vCPUs (AMD EPYC)."]}